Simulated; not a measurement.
{"film": "amorphous In–Ga oxide (In:Ga = 2:1)", "defect": "one added Cl", "series": "Added Cl atoms in amorphous In–Ga oxide (In:Ga = 2:1), from site to site", "method": "Plane-wave PAW DFT in our DFT code, at the one k-point (¼, ¼, ¼) and at the film's own fixed lattice. r²SCAN found the structures, with the middle of a smooth cutoff at 330 eV in the searches and then at 540 eV. HSE06, DD-PBE0 and HISS are single points at those structures, at 510 eV. DD-PBE0 has 1/ε∞ = 0.259 of exact exchange, by the film's calculated ε∞, and HISS is a double range-separated hybrid. An even number of electrons was relaxed without spin, and then tested for a lower magnetic state in r²SCAN, but not in the hybrids. \"HSE06, relaxed\" is no single point, but has each structure converged again in HSE06. At each charge DFT relaxed starting structures about the site. Where a first round of those gave a form of the wanted sort, with an even number of electrons, a learned potential proposed more. The lowest form of that sort was taken, which needn't be the lowest in the cell. Where hops were searched, it then settled, step by step, into any lower minimum that it reaches with its charge kept, either over less than 0.2 eV or, if that minimum is no hop away, by a way no higher than its lowest hop. The film wasn't annealed about it. Only the ion Cl⁻ was searched, between the film's atoms or in the place of an O that it pushes out. The first starts lay within about 3.5 Å of the chosen O, and were followed wherever they relaxed to. A hop moves the defect by over 1.5 Å, or changes which anions are bonded to each other. It keeps its charge all the way, and in r²SCAN has a barrier back of at least 0.15 eV. Ways on which the charge leaves for a band weren't aimed at, and don't count. A move of under 2.5 Å counts only if the ion both loses a metal and gains one. Changing places with an O was hardly searched. A hop may only cross the void that it's in, and leaving that can take several times as much, so the lowest doesn't show how mobile it is. A hop's barrier is r²SCAN's highest saddle over the start, with no zero-point energy or correction for images. Where it has several, those within 0.1 eV of that one were tested too, and some lower ones, as where its prefactor is large. Its rate adds the waiting time over any of them that lengthens the wait by a quarter or more in some method. An untested one may still be the slowest. A rate is along that one way, and counts no time in any minimum but the start. A hop's end may fall further. A single hop may be undone, so these aren't the activation energies of diffusion. Climbing-image nudged elastic bands (NEBs) ran towards the likeliest neighbouring minima. A saddle was sought at each hump, and any that converged was relaxed down both sides, until saddles, or NEBs with no hump, joined the two ends, or a few rounds had run. The lowest hops found are given, with each sort of end in turn. Rates are from harmonic transition-state theory with quantum modes and no thermal expansion, times Skodje and Truhlar's tunnelling factor for a parabolic barrier. A prefactor is one saddle's rate divided by exp(−barrier/kT), so it includes the zero-point energy, which the barrier leaves out. Every method's rate has r²SCAN's prefactor, in which any other mode within 15 cm⁻¹ of zero counts as 15. The modes are the whole cell's, at the lower cutoff. Structures and charges are r²SCAN's. A way that was still unjoined after a few rounds of NEBs was dropped, unless those put it under every joined hop, in which case more were run. In, Ga and Zn count as bonded to O, F or N within 2.65, 2.35 and 2.5 Å, and to Cl within 0.35 more. Two anions are bonded within 2.1 Å, or 2.3 with Cl. A metal's count of O leaves out an added O₂. Its bond to O is broken or made if it passes that length by 0.15 Å on both sides.", "film's_making": "The film is modelled by 8 cubic, periodic and stoichiometric cells of 180 atoms, with no surface and no hydrogen of their own. A learned potential cooled each from a melt, at 10 K/ps from 1,900 to 700 K, at no pressure. r²SCAN relaxed the cells to zero pressure, though a cube keeps a shear stress of about 1 GPa, and aged them: it put a vacancy (neutral, and +2) or a proton at each O, or a hydride beside each metal atom, relaxed, undid that and relaxed again, and kept any form that was over 0.04 eV lower with no O–O or metal–metal bond. A wider search can still find lower ones. A sputtered or ALD film isn't made so, and its structure may differ.", "known_errors": "At 14 sites of seven such defects in two compositions, r²SCAN's search was repeated with about twice the starts and paths. Two, of F and Cl in an O's place, found lower starts and hadn't ended. Of the others' 14 lowest barriers, eight stayed within 0.05 eV, and six fell, by 3 to 23%, so a lower hop is often missed. Converged again in cells four times as large, in r²SCAN at the lower cutoff, 13 barriers moved by 0.06 eV (root mean square; 4% of their mean), and one of them by about 20%. Another, which moves 26 atoms, didn't converge there. At the same structures, 94 r²SCAN barriers, none of them O₂'s, differed in VASP by 0.05 eV (root mean square; 4% of their mean), and the oxide ion's by 9%. Against the RPA at the same structures, 131 barriers of F, Cl, N₂ and the oxide ion differed by 8% in r²SCAN, 4% in HSE06, 5% in DD-PBE0 and 14% in HISS (root mean squares, over their mean of 1.3 eV). These defects' prefactors weren't tested, and nor was the harmonic approximation.", "lab_check": "We know of no measured barrier or rate that is surely this defect's, so these values are unchecked.", "cell": {"atoms": "In48 Ga24 O108", "side_Å": 13.25, "film's_density_g/cm³": 6.44}, "site": "cell 1, site 134, an O that was chosen at random, apart from its cell's others", "charges": [{"charge": "−1", "start": {"it_is": "a chloride ion", "its_anions": [{"atom": "Cl", "its_metals_(and_how_many_O_each_has)": "In at 2.51 Å (5 O), In at 2.53 Å (5 O)", "Bader_charge_e": -0.63}]}, "search": "21 relaxations at neighbouring places, 48 NEBs and 23 saddles, some of which may be the same", "hops": [{"hop": "Cl moves to another place", "its_move_Å": 3.76, "its_metals": {"kept": "none", "lost": "In2", "gained": "In2Ga2"}, "saddles_on_the_way": 1, "film's_change": {"furthest_move": "Cl by 3.76 Å", "move_over_0.5_Å": "1 Cl, 11 O, 3 In and 1 Ga", "bonds_broken": "7 In–O and 2 Ga–O", "bonds_made": "9 In–O and 2 Ga–O"}, "saddle": {"its_unstable_mode_moves_most": "Cl", "its_anions": [{"atom": "Cl", "its_metals_(and_how_many_O_each_has)": "In at 2.44 Å (4 O), Ga at 2.53 Å (4 O), Ga at 2.62 Å (4 O), In at 2.91 Å (6 O), In at 2.93 Å (6 O)", "Bader_charge_e": -0.68}], "atoms_within_3.5_Å_of_the_moving_Cl_xyz": "Cl 0.00 0.00 0.00; In 0.80 1.52 1.73; Ga -1.73 -1.75 0.56; Ga -0.28 -1.25 -2.29; O 1.66 2.11 -0.25; O -0.34 -1.98 1.82; O -0.64 -2.51 -0.84; O -1.03 0.43 -2.54; In 0.17 2.22 -1.87; In 2.81 -0.08 -0.84; O -1.48 2.48 -0.58; O 1.53 -0.91 -2.45; O -2.99 -0.55 0.00; O -0.70 0.66 2.90; O 2.61 -1.38 0.84; In 1.14 -2.90 0.54", "imaginary_wavenumber_cm⁻¹": 54}, "end": {"it_is": "a chloride ion", "its_anions": [{"atom": "Cl", "its_metals_(and_how_many_O_each_has)": "Ga at 2.41 Å (4 O), Ga at 2.63 Å (4 O), In at 2.81 Å (4 O), In at 2.95 Å (5 O)", "Bader_charge_e": -0.7}]}, "end_over_the_start_eV": {"r²SCAN": 0.62, "HSE06": 0.6, "DD-PBE0": 0.61, "HISS": 0.69, "HSE06, relaxed": 0.61}, "barrier_eV": {"r²SCAN": 1.37, "HSE06": 1.44, "DD-PBE0": 1.46, "HISS": 1.64, "HSE06, relaxed": 1.45}, "barrier's_range_across_methods": {"eV": 0.27, "percent_of_their_mean": 18}, "zero-point_change_eV": -0.05, "rates": {"100 °C": {"prefactor_THz": 15.0, "log10_of_the_rate_per_second": {"r²SCAN": -5.3, "HSE06": -6.3, "DD-PBE0": -6.5, "HISS": -8.9, "HSE06, relaxed": -6.4}, "range_in_decades": 3.6}, "250 °C": {"prefactor_THz": 12.0, "log10_of_the_rate_per_second": {"r²SCAN": -0.1, "HSE06": -0.8, "DD-PBE0": -1.0, "HISS": -2.7, "HSE06, relaxed": -0.8}, "range_in_decades": 2.6}, "400 °C": {"prefactor_THz": 11.0, "log10_of_the_rate_per_second": {"r²SCAN": 2.8, "HSE06": 2.2, "DD-PBE0": 2.1, "HISS": 0.8, "HSE06, relaxed": 2.2}, "range_in_decades": 2.0}}, "notes": ["Much of the cell rearranges on the way, so its barrier and prefactor may depend strongly on the cell's size."]}, {"hop": "Cl moves to another place", "its_move_Å": 2.6, "its_metals": {"kept": "none", "lost": "In2", "gained": "In4"}, "saddles_on_the_way": 3, "film's_change": {"furthest_move": "O by 3.17 Å", "move_over_0.5_Å": "6 O, 1 Cl and 1 In", "bonds_broken": "10 In–O and 3 Ga–O", "bonds_made": "10 In–O and 2 Ga–O"}, "saddle": {"its_unstable_mode_moves_most": "O", "its_anions": [{"atom": "Cl", "its_metals_(and_how_many_O_each_has)": "In at 2.52 Å (5 O), In at 2.78 Å (6 O), In at 2.79 Å (4 O)", "Bader_charge_e": -0.66}], "moving_O's_metals": "In at 2.06 Å (6 O), In at 2.11 Å (5 O), In at 2.13 Å (6 O)", "atoms_within_3.5_Å_of_the_moving_O_xyz": "O 0.00 0.00 0.00; In -1.85 0.12 -0.91; In 0.21 1.69 1.26; In 1.15 -0.85 -1.58; O 0.95 -0.17 2.32; O -1.18 2.20 -1.04; O 2.45 -1.20 0.00; Ga 1.40 -1.94 1.40; O -0.65 -0.29 -2.71; O -0.25 -2.64 -1.22; O -2.80 -1.54 0.05; O 1.88 1.11 -2.34; O -1.52 1.34 2.51; Ga -1.54 -2.85 0.03; O 2.28 2.08 1.14; In -0.08 1.96 -2.73", "imaginary_wavenumber_cm⁻¹": 80}, "end": {"it_is": "a chloride ion", "its_anions": [{"atom": "Cl", "its_metals_(and_how_many_O_each_has)": "In at 2.46 Å (4 O), In at 2.62 Å (5 O), In at 2.82 Å (5 O), In at 2.85 Å (5 O)", "Bader_charge_e": -0.67}]}, "end_over_the_start_eV": {"r²SCAN": 0.23, "HSE06": 0.27, "DD-PBE0": 0.27, "HISS": 0.32, "HSE06, relaxed": 0.28}, "barrier_eV": {"r²SCAN": 1.51, "HSE06": 1.52, "DD-PBE0": 1.53, "HISS": 1.58, "HSE06, relaxed": 1.55}, "barrier's_range_across_methods": {"eV": 0.08, "percent_of_their_mean": 5}, "zero-point_change_eV": -0.01, "rates": {"100 °C": {"prefactor_THz": 0.53, "log10_of_the_rate_per_second": {"r²SCAN": -8.6, "HSE06": -8.9, "DD-PBE0": -8.9, "HISS": -9.6, "HSE06, relaxed": -9.2}, "range_in_decades": 1.0}, "250 °C": {"prefactor_THz": 0.52, "log10_of_the_rate_per_second": {"r²SCAN": -2.8, "HSE06": -3.0, "DD-PBE0": -3.0, "HISS": -3.5, "HSE06, relaxed": -3.2}, "range_in_decades": 0.7}, "400 °C": {"prefactor_THz": 0.51, "log10_of_the_rate_per_second": {"r²SCAN": 0.4, "HSE06": 0.3, "DD-PBE0": 0.3, "HISS": -0.1, "HSE06, relaxed": 0.1}, "range_in_decades": 0.6}}}], "barriers_of_the_other_hops_that_were_found,_in_r²SCAN_at_the_lower_cutoff_eV": [1.68]}], "note_on_the_runs": "A run of rough relaxations has up to four, with the time of all and the steps of the longest.", "run_times": ["rough r²SCAN relaxations of a search, in our DFT code, 6 runs (181 atoms): 155 to 2,004 s each on 4 vCPUs (AMD EPYC, AMD EPYC 9755, Intel Xeon).", "rough r²SCAN bands, with their saddles and descents, in our DFT code, 48 runs (181 atoms): 224 to 5,348 s each on 4 vCPUs (AMD EPYC, AMD EPYC 9755, Intel Xeon).", "r²SCAN saddle search and single point, in our DFT code, 2 runs (181 atoms): 334 to 342 s each on 8 vCPUs (Intel Xeon).", "single points in HSE06, DD-PBE0, HISS, with the search for lower states, in our DFT code, 4 runs (181 atoms): 40 to 53 s each on one H100.", "HSE06 saddle search and single point, in our DFT code, 2 runs (181 atoms): 35 to 48 s each on one H100.", "r²SCAN relaxation and single point, in our DFT code, 2 runs (181 atoms): 230 to 269 s each on 8 vCPUs (AMD EPYC, Intel Xeon).", "HSE06 relaxation and single point, in our DFT code, 2 runs (181 atoms): 23 to 29 s each on one H100.", "the whole cell's rough r²SCAN force constants, by finite differences, in our DFT code, 3 runs (181 atoms): 211 to 233 s each on one H100."]}